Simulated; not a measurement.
{"title": "Diffusion of P through PtAl₂, as an interstitial", "series": ["Light impurities in PtAl₂, between the sites", "P in intermetallic compounds, between the sites"], "method": "Plane-wave PAW DFT in VASP 6.6.1, in a neutral periodic cell of the ideal crystal, of fixed size, with no spin–orbit coupling. The supercells have no spin, though PBEsol tested the guest's main structures for a moment. The learned potentials PET-OMat-S 1.0 and PET-MAD-S 1.6 proposed structures and shaped the optimiser's steps, and give none of the values. r²SCAN relaxed them with quicker settings: a coarse 2×2×2 k-mesh, a smearing of 0.2 eV, a cutoff of 400 eV, and softer PAW datasets, some with fewer semicore shells. Those also gave the guest's force constants, by central differences with the host held still. Its final energies are single points at 500 eV, with the recommended or harder datasets, on a 5×5×5 mesh in the coarse mesh's density (Harris's energy), extrapolated from a smearing of 0.1 eV to none. For those each structure was given any symmetry that it had within 0.1 Å, and stretched to those datasets' lattice, which was relaxed at 800 eV. r²SCAN+rVV10, PBEsol and RPBE gave single points at those structures on the coarse mesh, stretched to each one's own lattice (for r²SCAN+rVV10 only to first order, by the pressure), and take r²SCAN's correction for the mesh and its force constants. Each relaxed its own gases and elements.", "search": "Between them the potentials found 18 forms and tried 103 paths. r²SCAN's runs on those that could matter numbered 26 for single points, 2 for relaxations and 1 for searches for saddles. Each new saddle that converged was followed down to its ends. Twenty random cases were searched again, harder and from another seed but with the same potentials. They gave no path that was over 0.02 eV (1%) lower. The guest may push out a host atom that stays near, but the crystal has no other defect. In a real film, grain boundaries are often much faster than the lattice.", "definitions": "A migration barrier is the highest saddle of the lowest path found on which the guest can travel without end in those directions, over its lowest form. Directions are on the conventional cell's three axes. The diffusivity is a lone interstitial's, from harmonic transition-state theory for each hop found, summed over the crystal's network of them. It counts only the guest's own vibrations, and leaves out the host's, tunnelling, recrossing, expansion, melting and changes of phase. The theory fails where a barrier is under a few kT, and an error of 0.1 eV is 0.75 decades at 400 °C. The activation energy and D₀ are those of the tangent to ln D against 1/kT. The permeability is the interstitials' steady flux times a film's thickness, with 1 bar of each named gas on one side and no guest on the other. It assumes a dilute solution, surfaces in equilibrium with the gases, and that no compound of the guest forms, so under a reactive gas it's only a coefficient, to be scaled down to the guest's real activity. A relaxation volume is the defect's swelling of the crystal at a fixed shape: the rise in the cell's pressure times its volume, over the bulk modulus for an even scaling of the perfect crystal. A free crystal's can differ much where the crystal is anisotropic or its atoms shift under pressure, and a small one even in sign. The strain energy is roughly what the even swelling would release, and hasn't been taken off.", "known_errors": "We found no sound measurement for this sort of guest and host, so these values are unchecked. In tests, a still finer mesh moved barriers by up to 0.04 eV (3%) in eight cases, harder datasets at 600 eV by up to 0.01 eV (1%) in six, and a self-consistent density by as much in five. The fine mesh's own correction can be 0.2 eV (about 10%), so the path that the coarse one chose may not be quite the lowest. The cell's size wasn't tested. Relaxation volumes come from the coarse mesh, and were up to 12% off for five interstitials, and probably about 20% for copper's vacancy, though one doubtful test gave 50%. A hop that seemed to lie well under the highest had only one single point, which can miss its top.", "doubts": ["Some of these results are doubtful; see the notes after them."], "host": {"name": "PtAl₂", "structure": "fluorite", "space_group": "Fm-3m (225)", "r²SCAN lattice constants, Å": [5.902, 5.902, 5.902], "r²SCAN bulk modulus, under a uniform stretch with no relaxation, GPa": 143, "supercell": "96 sites, about 12 Å or more from their images", "formation energy, eV per atom": {"r²SCAN": -0.98, "r²SCAN+rVV10": -0.95, "PBEsol": -0.87, "RPBE": -0.89}, "r²SCAN mean Bader charges, e": {"Pt": -3.83, "Al": 1.91}}, "traps": "In r²SCAN, the Al vacancy binds this guest by 1.59 eV. In r²SCAN, the Pt vacancy binds this guest by 2.71 eV. Such traps lower the effective diffusivity, but not the steady permeation by interstitials.", "values": {"migration barrier in all three dimensions, eV": {"static": {"r²SCAN": 2.24, "r²SCAN+rVV10": 2.32, "PBEsol": 2.13, "RPBE": 1.88}, "with zero-point energies": {"r²SCAN": 2.24, "r²SCAN+rVV10": 2.32, "PBEsol": 2.12, "RPBE": 1.88}}, "agreement": "r²SCAN, r²SCAN+rVV10, PBEsol and RPBE put the lowest static barrier from 1.88 to 2.32 eV, a spread of 20% of r²SCAN's value.", "diffusivity": {"log₁₀ D, with D in m²/s": {"100 °C": {"r²SCAN": -36.9, "r²SCAN+rVV10": -37.9, "PBEsol": -35.3, "RPBE": -31.9}, "400 °C": {"r²SCAN": -23.3, "r²SCAN+rVV10": -23.9, "PBEsol": -22.5, "RPBE": -20.6}, "800 °C": {"r²SCAN": -17.1, "r²SCAN+rVV10": -17.4, "PBEsol": -16.5, "RPBE": -15.4}}, "activation energy at 400 °C, eV": {"r²SCAN": 2.24, "r²SCAN+rVV10": 2.32, "PBEsol": 2.13, "RPBE": 1.88}, "log₁₀ D₀ at 400 °C, with D₀ in m²/s": {"r²SCAN": -6.5, "r²SCAN+rVV10": -6.5, "PBEsol": -6.5, "RPBE": -6.5}}, "log₁₀ of the permeability, in atoms m⁻¹ s⁻¹": {"under P₂": {"100 °C": {"r²SCAN": -0.2, "r²SCAN+rVV10": 2.2, "PBEsol": 6.6, "RPBE": -1.1}, "400 °C": {"r²SCAN": 8.0, "r²SCAN+rVV10": 9.4, "PBEsol": 11.8, "RPBE": 7.5}, "800 °C": {"r²SCAN": 11.9, "r²SCAN+rVV10": 12.8, "PBEsol": 14.3, "RPBE": 11.6}}, "under PH₃ and H₂": {"100 °C": {"r²SCAN": -6.5, "r²SCAN+rVV10": -4.1, "PBEsol": -1.1, "RPBE": -5.3}, "400 °C": {"r²SCAN": 7.0, "r²SCAN+rVV10": 8.3, "PBEsol": 10.0, "RPBE": 7.6}, "800 °C": {"r²SCAN": 13.4, "r²SCAN+rVV10": 14.2, "PBEsol": 15.2, "RPBE": 13.8}}}}, "the lowest form, in r²SCAN": {"form": "The guest is on a site of Pt, 0.24 Å from its centre. An atom of Pt (3.3 Å from the guest) lies off the sites, or shares one.", "guest's nearest atoms' distances, Å": {"Al": [2.52, 2.52, 2.52, 2.52, 2.7, 2.7, 2.7, 2.7]}, "guest's Bader charge, e": -2.49, "guest's Bader volume, Å³": 29.2, "quanta of the guest's vibrations, meV": [28, 28, 30], "relaxation volume, Å³": 6.3, "strain energy of the fixed cell, eV": 0.01, "atoms around the guest (x y z from it, Å)": "Al 1.32 -1.52 -1.52; Al 1.32 1.52 -1.52; Al 1.32 -1.52 1.52; Al 1.32 1.52 1.52; Al -1.67 -1.50 -1.50; Al -1.67 1.50 -1.50; Al -1.67 -1.50 1.50; Al -1.67 1.50 1.50; Pt -3.31 0.00 0.00"}, "the highest saddle for travel in all three dimensions, in r²SCAN": {"on a hop in which": "an atom of Al moves 2.43 Å and the guest moves 2.07 Å", "form": "The guest lies 1.23 Å from the nearest site, which is one of Al. Site with no atom of its own within 0.7 Å: Al (1.2 Å from the guest). An atom of Al (2.3 Å from the guest) lies off the sites, or shares one.", "guest's nearest atoms' distances, Å": {"Al": [2.3, 2.49, 2.49, 2.83], "Pt": [2.36, 2.53, 2.53]}, "guest's Bader charge, e": -1.04, "guest's Bader volume, Å³": 19.5, "quanta of the guest's vibrations across the path, meV": [35, 43], "relaxation volume, Å³": 15.2, "strain energy of the fixed cell, eV": 0.06, "atoms around the guest (x y z from it, Å)": "Al 1.63 1.63 0.11; Pt -0.77 -0.77 -2.10; Al 0.78 -2.30 -0.53; Al -2.30 0.78 -0.53; Pt 2.24 -0.67 0.96; Pt -0.67 2.24 0.96; Al 0.76 0.76 2.62; Al -2.22 -2.22 -0.50; Al 0.74 -2.19 2.43; Al -2.19 0.74 2.43"}, "path": {"about": "These hops can be repeated without end, with any steps between forms that differ by under 0.35 Å, which are taken to have no barrier and aren't listed. Energies here are r²SCAN's with the quicker settings, which can be 0.1 eV or more off, over form A, which is the lowest. A form with no energy wasn't fully relaxed in DFT, and its shape may be a learned potential's. A is in none of these hops, so the barrier includes their forms' height over it, and reaching them from A may cost more.", "forms": {"A": {"energy, eV": 0.0, "form": "The guest is on a site of Pt, 0.24 Å from its centre. An atom of Pt (3.3 Å from the guest) lies off the sites, or shares one.", "guest's nearest atoms' distances, Å": {"Al": [2.52, 2.52, 2.52, 2.52, 2.7, 2.7, 2.7, 2.7]}}, "B": {"energy, eV": 1.38, "form": "The guest is on a site of Al, 0.19 Å from its centre. An atom of Al (2.7 Å from the guest) lies off the sites, or shares one.", "guest's nearest atoms' distances, Å": {"Pt": [2.41, 2.49, 2.49, 2.49], "Al": [2.7, 2.86, 2.86, 2.86]}}, "C": {"energy, eV": null, "form": "The guest lies 2.13 Å from the nearest site, which is one of Al.", "guest's nearest atoms' distances, Å": {"Al": [2.4, 2.59, 2.59, 2.6, 2.79, 2.8, 2.8, 3.03], "Pt": [2.63, 2.65, 2.65]}}}, "hops": [{"from": "B", "to": "C", "in which": "an atom of Al moves 2.43 Å and the guest moves 2.07 Å", "top, eV": 2.42}, {"from": "C", "to": "B", "in which": "an atom of Al moves 2.43 Å and the guest moves 2.07 Å", "top, eV": 2.42}]}, "notes_on_the_results": {"doubts": ["In the lowest interstitial at least one of the host's atoms has left its own site, which may take a high barrier. The values assume that such an atom stays near, though it may go off altogether and leave the guest with a vacancy. By the quicker settings, the guest in the undisturbed crystal lies about 2.0 eV higher, and would have a higher solution energy, a stronger binding to vacancies and perhaps a lower barrier, by up to that much."]}, "run_times": ["a perfect crystal, relaxed in r²SCAN in VASP, 4 runs (1 to 3 atoms): 50 to 246 s each on 32 vCPUs (AMD EPYC).", "a perfect crystal, relaxed in PBEsol in VASP, 3 runs (1 to 3 atoms): 27 to 56 s each on 32 vCPUs (AMD EPYC).", "a perfect crystal, relaxed in RPBE in VASP, 3 runs (1 to 3 atoms): 27 to 145 s each on 32 vCPUs (AMD EPYC).", "a perfect crystal, relaxed in r²SCAN+rVV10 in VASP, 3 runs (1 to 3 atoms): 52 to 120 s each on 32 vCPUs (AMD EPYC).", "a reference gas, relaxed in r²SCAN in VASP, with its vibrations, 3 runs (2 to 4 atoms): 186 to 377 s each on 16 vCPUs (AMD EPYC).", "a reference gas, relaxed in PBEsol in VASP, with its vibrations, 3 runs (2 to 4 atoms): 65 to 195 s each on 16 vCPUs (AMD EPYC, Intel Xeon).", "a reference gas, relaxed in RPBE in VASP, with its vibrations, 3 runs (2 to 4 atoms): 90 to 153 s each on 16 vCPUs (AMD EPYC).", "a reference gas, relaxed in r²SCAN+rVV10 in VASP, with its vibrations, 3 runs (2 to 4 atoms): 446 to 859 s each on 16 vCPUs (AMD EPYC).", "single points in r²SCAN and r²SCAN+rVV10 in VASP, with Bader charges by critic2, and r²SCAN's levels on the fine mesh, 3 runs (96 to 97 atoms): 1,008 to 2,592 s each on 32 vCPUs (AMD EPYC, Intel Xeon).", "a PBEsol single point in VASP, on the coarse mesh, 3 runs (96 to 97 atoms): 252 to 316 s each on 16 vCPUs (AMD EPYC, Intel Xeon).", "a RPBE single point in VASP, on the coarse mesh, 3 runs (96 to 97 atoms): 273 to 387 s each on 16 vCPUs (AMD EPYC, Intel Xeon).", "a search for forms and paths with the learned potential PET-OMat-S 1.0, which only proposes structures (97 atoms): 677 s on 8 vCPUs (AMD EPYC).", "a search for forms and paths with the learned potential PET-MAD-S 1.6, which only proposes structures (97 atoms): 3,013 s on 8 vCPUs (AMD EPYC).", "the choice of the next runs, with any further paths from the learned potential PET-OMat-S 1.0, 5 runs: 2 to 5 s each on 4 vCPUs (AMD EPYC).", "a r²SCAN single point in VASP, to screen a proposed structure, 26 runs (97 atoms): 217 to 547 s each on 16 vCPUs (AMD EPYC, Intel Xeon).", "a r²SCAN relaxation in VASP, with the guest's force constants, 2 runs (97 atoms): 1,071 to 1,573 s each on 32 vCPUs (AMD EPYC, Intel Xeon).", "a r²SCAN search for a saddle in VASP, with the guest's force constants and a descent to its ends (97 atoms): 1,868 s on 32 vCPUs (AMD EPYC).", "PBEsol single points in VASP, with and without spin, 2 runs (97 atoms): 672 to 831 s each on 16 vCPUs (AMD EPYC)."]}